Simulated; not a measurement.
{"property": "nucleation of a metal on a surface: a small cluster, flat against heaped", "metal": "Zn", "atoms": 4, "substrate": "bare TaC(100)", "series": ["Zn clusters on bare TaC(100), by the number of atoms", "Clusters of 4 atoms on bare TaC(100), by the metal", "Clusters of 4 Zn atoms, by the substrate"], "slab": "The slab was cut from the bulk crystal, with 4 atomic layers. The lowest 2 are held at the bulk's places. Its cell has 104 atoms. ", "method": "Plane-wave PAW DFT, with a dipole correction, a 3×3 k-mesh and 0.15 eV of Gaussian smearing, from which the energies are extrapolated to none. r²SCAN+rVV10 (cutoff 450 eV) chose the structures. RPBE (420 eV) and PBEsol (420 eV) relaxed those again wherever they give a value, with no wider search. All are on r²SCAN+rVV10's lattice. In the DFT code each final energy had a search for lower electronic states with collinear spins, which doesn't try every magnetic order. There is no spin–orbit, zero-point or thermal term, and no vibrations were calculated. The free atom is in each method's lowest state, which needn't be the real atom's.", "search": "The learned potentials PET-MAD-S v1.6.0 and PET-OMat-S v1.0.0 (with D3) and a third one relaxed 450 random, grown and altered starts, and any that split or came within 4.3 Å of its periodic image was dropped. r²SCAN+rVV10 at 450 eV on a 2×2 k-mesh shifted off Γ began to relax 20 of their low structures, and went on with 7, of which 3 had the full settings. A potential also chose some of the relaxations' steps, but every structure here ends on DFT's own forces (at most 0.06 eV/Å, or 0.08 in the other relaxed methods).", "definitions": "A cluster is heaped if an atom sits on top of others, or stands over 1.2 Å above one and clearly further from the slab, so an upright one counts. Any other is called flat, and can be tilted, puckered or even three-dimensional. Either may be a saddle. One under which a bond of the slab has parted counts apart, as reacted. Reactions, alloying and defects weren't searched for. But for their difference, the energies are of the lower of flat and heaped, and a positive binding is a gain.", "known_errors": "This method missed our own marks against measurements. In r²SCAN+rVV10, dimers' binding on metals had a median error of 47% (0.09 eV; always guessing the measured median gives 34%), too strong in 6 of 14, with the right sign in 10 of 11 changes over 0.1 eV. Lone atoms' binding, nearly all on metals, had a median error of 26% (0.53 eV; always guessing the measured median gives 15%), too strong in 21 of 26, with the right sign in 48 of 62 changes over 0.1 eV. Whether the flat cluster of six is the lower gave the observed wetting in 50 of 59 pairs, and wrongly said 'wets' in 9 and 'does not wet' in 0, while guessing that metals alone are wetted gets 50. No nitride, silica or passivated face was among these. A search of twice the effort from another seed, on 25 random pairs of this sort, ended over 0.1 eV lower for 8 of 129 structures and as much higher for 1 (by at most 1.2 eV, or 11% of that one's binding against free atoms). It found 6 forms that the first hadn't, and missed 3. With a denser mesh (and a metal one layer thicker) or a wider sheet, the binding per atom of 12 clusters of four against free atoms moved by at most 0.09 eV (2%). Heaped less flat moved by at most 0.11 eV (10% of its mean size), but for one case whose new search missed the lowest heap, by 2.0 eV.", "energies_eV": {"heaped less flat, for the whole cluster (positive if flat is lower)": {"r²SCAN+rVV10": 0.96, "RPBE": 0.31, "PBEsol": 0.89}, "binding per atom, against lone adatoms": {"r²SCAN+rVV10": 0.59, "RPBE": 0.31, "PBEsol": 0.56}, "binding of the last atom, against a lone adatom": {"r²SCAN+rVV10": 0.91, "RPBE": 0.58, "PBEsol": 0.84}, "energy per atom over the bulk metal": {"r²SCAN+rVV10": 0.39, "RPBE": 0.34, "PBEsol": 0.37}, "binding per atom, against free atoms": {"r²SCAN+rVV10": 1.3, "RPBE": 0.4, "PBEsol": 1.21}, "binding against two clusters, of 2 and 2 atoms": {"r²SCAN+rVV10": 1.07, "RPBE": 0.52, "PBEsol": 1.01}}, "agreement_on_the_sign": {"heaped less flat, for the whole cluster (positive if flat is lower)": "all 3 methods agree", "binding per atom, against lone adatoms": "all 3 methods agree"}, "structures_in_r²SCAN+rVV10": {"surface_cell_ang": [[11.35, 0.0], [0.0, 11.35]], "flat": {"shape": "planar", "raised_atoms": 0, "distances_between_neighbours_ang": [2.56, 2.56, 2.56, 2.57], "each_atom's_nearest_in_the_slab_ang": ["C 2.10", "C 2.10", "C 2.10", "C 2.10"], "heights_over_the_clean_slab's_highest_atom_but_H_ang": [1.99, 1.99, 1.99, 1.99], "largest_move_of_a_slab_atom_but_H_ang": 0.08, "bader_charge_e": 0.26, "atoms'_Hirshfeld_moments_muB": [0.0, 0.0, 0.0, 0.0], "moment_of_the_cell_muB": 0.0, "work_function_eV": 4.31, "binding_within_the_cluster_lifted_off_and_frozen_eV": 0.04, "binding_of_that_frozen_cluster_to_the_slab_eV": 5.15, "distance_to_its_periodic_image_ang": 7.8, "atoms_from_its_middle_ang": ["Zn 1.78 0.35 0.00", "Zn 0.34 -1.78 0.00", "Zn -1.77 -0.35 0.00", "Zn -0.35 1.77 0.00"], "nearest_slab_atoms_ang": ["C -2.18 -0.44 -2.06", "C -0.42 2.19 -2.06", "C 0.45 -2.20 -2.06", "C 2.21 0.43 -2.06", "Ta 0.02 0.00 -2.25", "Ta -1.74 -2.64 -2.09", "Ta -2.62 1.75 -2.09", "Ta 1.77 2.63 -2.09", "Ta 2.65 -1.76 -2.10"]}, "heaped": {"shape": "three-dimensional", "raised_atoms": 1, "distances_between_neighbours_ang": [2.44, 2.46, 2.5, 2.59, 2.64, 2.96], "each_atom's_nearest_in_the_slab_ang": ["Ta 2.78", "C 2.12", "Ta 4.31", "C 2.08"], "heights_over_the_clean_slab's_highest_atom_but_H_ang": [2.68, 2.01, 3.99, 1.99], "largest_move_of_a_slab_atom_but_H_ang": 0.09, "bader_charge_e": 0.01, "atoms'_Hirshfeld_moments_muB": [0.0, 0.0, 0.0, 0.0], "moment_of_the_cell_muB": 0.0, "work_function_eV": 4.06, "binding_within_the_cluster_lifted_off_and_frozen_eV": 1.29, "binding_of_that_frozen_cluster_to_the_slab_eV": 2.93, "distance_to_its_periodic_image_ang": 8.9, "atoms_from_its_middle_ang": ["Zn -0.94 -1.22 0.01", "Zn -0.90 1.28 -0.66", "Zn 0.34 0.39 1.32", "Zn 1.50 -0.46 -0.68"], "nearest_slab_atoms_ang": ["C 1.46 -0.73 -2.74", "C -1.18 1.03 -2.74", "Ta -0.74 -1.17 -2.76", "Ta 1.05 1.51 -2.78", "Ta -1.61 3.24 -2.80", "Ta 3.67 -0.28 -2.81", "Ta 1.91 -2.92 -2.82", "Ta -3.37 0.60 -2.83", "C -2.93 -1.59 -2.68"]}}, "lone_adatom": {"binding_against_the_free_atom_eV": {"r²SCAN+rVV10": 0.7, "RPBE": 0.1, "PBEsol": 0.65}, "in_r²SCAN+rVV10": {"each_atom's_nearest_in_the_slab_ang": ["C 2.34"], "heights_over_the_clean_slab's_highest_atom_but_H_ang": [2.12], "largest_move_of_a_slab_atom_but_H_ang": 0.05, "bader_charge_e": -0.03, "atoms'_Hirshfeld_moments_muB": [0.0], "moment_of_the_cell_muB": 0.0, "work_function_eV": 3.87}}, "free_atom's_unpaired_electrons": {"r²SCAN+rVV10": 0.0, "RPBE": 0.0, "PBEsol": 0.0}, "bulk_metal_cohesive_energy_eV": {"r²SCAN+rVV10": 1.69, "RPBE": 0.74, "PBEsol": 1.58}, "clean_slab_in_r²SCAN+rVV10": {"work_function_eV": 3.57}, "other_runs": "Those of the lone adatom, the clean slab and the other references are in this pair's record of two atoms, and each smaller cluster's in its own.", "run_times": ["relaxations with a learned potential, and not DFT, 5 runs (108 atoms): 1 to 19 s each on one shared H100.", "search for a cluster's structures on the learned potential PET-MAD-S v1.6.0 (108 atoms): 356 s on 8 vCPUs (AMD EPYC).", "search for a cluster's structures on the learned potential PET-OMat-S v1.0.0 (108 atoms): 456 s on 8 vCPUs (AMD EPYC).", "r²SCAN+rVV10 points of a first look at a cluster, in the DFT code, 5 runs (108 atoms): 11 to 16 s each on one H100.", "r²SCAN+rVV10 points of a first look at a cluster (first steps chosen on PET-MAD-S v1.6.0, corrected to them), in the DFT code, 6 runs (108 atoms): 20 to 22 s each on one H100.", "r²SCAN+rVV10 points of a first look at a cluster (first steps chosen on PET-OMat-S v1.0.0, corrected to them), in the DFT code, 9 runs (108 atoms): 18 to 24 s each on one H100.", "r²SCAN+rVV10 points that relax a cluster (first steps chosen on PET-MAD-S v1.6.0, corrected to them), in the DFT code, 4 runs (108 atoms): 16 to 20 s each on one H100.", "r²SCAN+rVV10 points that relax a cluster (first steps chosen on PET-OMat-S v1.0.0, corrected to them), in the DFT code (108 atoms): 25 s on one H100.", "r²SCAN+rVV10 points that relax a cluster, in the DFT code (108 atoms): 12 s on one H100.", "r²SCAN+rVV10 points that relax a cluster, with the search for lower states (first steps chosen on PET-MAD-S v1.6.0, corrected to them), in the DFT code, 3 runs (108 atoms): 63 to 71 s each on one H100.", "RPBE points that relax a cluster, with the search for lower states (first steps chosen on PET-MAD-S v1.6.0, corrected to them), in the DFT code, 2 runs (108 atoms): 41 to 63 s each on one H100.", "PBEsol points that relax a cluster, with the search for lower states (first steps chosen on PET-MAD-S v1.6.0, corrected to them), in the DFT code, 2 runs (108 atoms): 42 to 45 s each on one H100.", "r²SCAN+rVV10 single points of a cluster lifted off its slab, with the search for lower states, in the DFT code, 2 runs (4 atoms): 9 to 12 s each on one H100."]}